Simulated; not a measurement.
{"series": "Adsorption of chlorinating gases on hydroxylated monoclinic HfO₂(-111), with 2.3 terminal OH, 2.3 bridging OH and 2.3 H₂O per nm²", "what_changes": "the gas", "about": "These values are gathered from the members' own records, and the series may have further members that aren't given here. A pair of members is compared in the methods that have both. The methods disagree on it if two put it in opposite orders, each by more than any stated margin, and it's otherwise too close to tell if one is within that margin. Signs are counted likewise. A percentage is null where the mean size is within the margin. Agreement between methods doesn't show that they're right.", "quantities": [{"quantity": "adsorption energy, in eV", "methods_and_checks": ["Plane-wave PAW DFT, with one adsorbate in a periodic slab's cell. A learned potential proposed the poses, r²SCAN+rVV10 relaxed the best, and the other functionals took its lowest structure, which they relaxed again on metals and left as it was elsewhere, so another form may be lower in them. Each value is for the lowest structure found in which the adsorbate stays whole, counted from the clean slab and the free adsorbate, and is negative for binding. A member that reacted in every start, or in effect in its lowest structure, is missing. Reactions weren't searched for and no barrier was calculated, so a member with no remark on a lower product may be only metastable too. Members can also differ in their cell, as each one's coverage shows, and unlike surfaces in their slab's thickness and in how fully they're ended."], "members": [{"member": "HCl", "note": "0.8 per nm²; hydrogen-bonded; the search also met a lower product of a reaction, at -1.73 eV in r²SCAN+rVV10; its class is unchecked against measurements", "r²SCAN+rVV10": -0.46, "rev-vdW-DF2": -0.4, "RPBE-D3": -0.38, "HSE06-D3": -0.45, "ωB97M-V": -0.33}, {"member": "Cl2", "note": "0.8 per nm²; Cl bonded to the surface's Hf at 2.69 Å; its class is unchecked against measurements", "r²SCAN+rVV10": -0.79, "rev-vdW-DF2": -0.69, "RPBE-D3": -0.53, "HSE06-D3": -0.65, "ωB97M-V": -0.46}, {"member": "BCl3", "note": "0.8 per nm²; B bonded to the surface's O at 1.36 Å, hydrogen-bonded, with 1 B–Cl bond much stretched, with 1 O–H bond of the slab opened; its class is unchecked against measurements; its own record has a doubt", "r²SCAN+rVV10": -2.09, "rev-vdW-DF2": -1.81, "RPBE-D3": -1.65, "HSE06-D3": -2.2, "ωB97M-V": -2.18}], "agreement": {"margin": 0.05, "all methods": {"on_each_member's_sign": {"agree": 3, "disagree": 0}, "on_each_pair's_order": {"agree": 3, "disagree": 0}}, "rev-vdW-DF2 against r²SCAN+rVV10": {"on_each_member's_sign": {"agree": 3, "disagree": 0}, "on_each_pair's_order": {"agree": 3, "disagree": 0}, "mean_difference": 0.147, "mean_absolute_difference_as_percent_of_the_mean_size": 13.2, "mean_absolute_difference_in_changes_between_members_as_percent_of_their_mean_size": 13.5}, "RPBE-D3 against r²SCAN+rVV10": {"on_each_member's_sign": {"agree": 3, "disagree": 0}, "on_each_pair's_order": {"agree": 3, "disagree": 0}, "mean_difference": 0.26, "mean_absolute_difference_as_percent_of_the_mean_size": 23.4, "mean_absolute_difference_in_changes_between_members_as_percent_of_their_mean_size": 22.1}, "HSE06-D3 against r²SCAN+rVV10": {"on_each_member's_sign": {"agree": 3, "disagree": 0}, "on_each_pair's_order": {"agree": 3, "disagree": 0}, "mean_difference": 0.0133, "mean_absolute_difference_as_percent_of_the_mean_size": 7.8, "mean_absolute_difference_in_changes_between_members_as_percent_of_their_mean_size": 15.3}, "ωB97M-V against r²SCAN+rVV10": {"on_each_member's_sign": {"agree": 3, "disagree": 0}, "on_each_pair's_order": {"agree": 3, "disagree": 0}, "mean_difference": 0.123, "mean_absolute_difference_as_percent_of_the_mean_size": 16.5, "mean_absolute_difference_in_changes_between_members_as_percent_of_their_mean_size": 25.8}}}]}